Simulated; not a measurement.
{"series": "Adsorption of compounds of Mo on a free monolayer of WS₂", "what_changes": "the ligands", "about": "These values are gathered from the members' own records, and the series may have further members that aren't given here. A pair of members is compared in the methods that have both. The methods disagree on it if two put it in opposite orders, each by more than any stated margin, and it's otherwise too close to tell if one is within that margin. Signs are counted likewise. A percentage is null where the mean size is within the margin. Agreement between methods doesn't show that they're right.", "quantities": [{"quantity": "adsorption energy, in eV", "methods_and_checks": ["Plane-wave PAW DFT, with one adsorbate in a periodic slab's cell. A learned potential proposed the poses, r²SCAN+rVV10 relaxed the best, and the other functionals took its lowest structure, which they relaxed again on metals and left as it was elsewhere, so another form may be lower in them. Each value is for the lowest structure found in which the adsorbate stays whole, counted from the clean slab and the free adsorbate, and is negative for binding. A member that reacted in every start, or in effect in its lowest structure, is missing. Reactions weren't searched for and no barrier was calculated, so a member with no remark on a lower product may be only metastable too. Members can also differ in their cell, as each one's coverage shows, and unlike surfaces in their slab's thickness and in how fully they're ended."], "members": [{"member": "MoO2Cl2", "note": "0.7 per nm²; no bond to the surface; its class is unchecked against measurements", "r²SCAN+rVV10": -0.41, "rev-vdW-DF2": -0.38, "RPBE-D3": -0.52, "HSE06-D3": -0.75, "ωB97M-V": -0.49}, {"member": "MoCl5", "note": "0.7 per nm²; no bond to the surface; its class is unchecked against measurements; its own record has a doubt", "r²SCAN+rVV10": -0.5, "rev-vdW-DF2": -0.48, "RPBE-D3": -0.6, "HSE06-D3": -0.84}, {"member": "MoF6", "note": "0.7 per nm²; no bond to the surface; its class is unchecked against measurements; its own record has a doubt", "r²SCAN+rVV10": -0.34, "rev-vdW-DF2": -0.29, "RPBE-D3": -0.39, "HSE06-D3": -0.46}, {"member": "Mo(CO)6", "note": "0.7 per nm²; no bond to the surface; its class is unchecked against measurements", "r²SCAN+rVV10": -0.37, "rev-vdW-DF2": -0.33, "RPBE-D3": -0.43, "HSE06-D3": -0.61, "ωB97M-V": -0.45}], "agreement": {"margin": 0.05, "all methods": {"on_each_member's_sign": {"agree": 4, "disagree": 0}, "on_each_pair's_order": {"agree": 4, "disagree": 0, "too_close_to_tell": 2}}, "rev-vdW-DF2 against r²SCAN+rVV10": {"on_each_member's_sign": {"agree": 4, "disagree": 0}, "on_each_pair's_order": {"agree": 4, "disagree": 0, "too_close_to_tell": 2}, "mean_difference": 0.035, "mean_absolute_difference_as_percent_of_the_mean_size": 8.6, "mean_absolute_difference_in_changes_between_members_as_percent_of_their_mean_size": 19.2}, "RPBE-D3 against r²SCAN+rVV10": {"on_each_member's_sign": {"agree": 4, "disagree": 0}, "on_each_pair's_order": {"agree": 4, "disagree": 0, "too_close_to_tell": 2}, "mean_difference": -0.08, "mean_absolute_difference_as_percent_of_the_mean_size": 19.8, "mean_absolute_difference_in_changes_between_members_as_percent_of_their_mean_size": 42.3}, "HSE06-D3 against r²SCAN+rVV10": {"on_each_member's_sign": {"agree": 4, "disagree": 0}, "on_each_pair's_order": {"agree": 4, "disagree": 0, "too_close_to_tell": 2}, "mean_difference": -0.26, "mean_absolute_difference_as_percent_of_the_mean_size": 64.2, "mean_absolute_difference_in_changes_between_members_as_percent_of_their_mean_size": 146.2}, "ωB97M-V against r²SCAN+rVV10": {"on_each_member's_sign": {"agree": 2, "disagree": 0}, "on_each_pair's_order": {"agree": 0, "disagree": 0, "too_close_to_tell": 1}, "mean_difference": -0.08, "mean_absolute_difference_as_percent_of_the_mean_size": 20.5, "mean_absolute_difference_in_changes_between_members_as_percent_of_their_mean_size": null}}}]}